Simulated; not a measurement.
{"series": "Pairs of Al on a site of Si with a defect on a site of Si in 4H-SiC, at the charge -2", "what_changes": "the partner", "about": "These values are gathered from the members' own records, and the series may have further members that aren't given here. A pair of members is compared in the methods that have both. The methods disagree on it if two put it in opposite orders, each by more than any stated margin, and it's otherwise too close to tell if one is within that margin. Signs are counted likewise. A percentage is null where the mean size is within the margin. Agreement between methods doesn't show that they're right.", "quantities": [{"quantity": "the relaxation volume with the Fermi level tied to the valence band's edge, in Å³", "methods_and_checks": ["Plane-wave PAW DFT, from supercells' stresses, with each method on its own lattice. Against measurements, and as a share of their mean size, HSE06 missed the volumes of 12 dopants in Si, Ge, GaAs and diamond by 20% on average, the pressure shifts of 16 levels in Si, Ge, GaAs and InP by 19%, and the traceless dipoles of 6 defects in Si and diamond by 26%, with every clear sign right. Most of those levels' shifts are largely the band's own. No other host was checked, and so no oxide or nitride."], "members": [{"member": "Al on a site of Si", "note": "In the search this pair lay above its separated parts at every Fermi level, so it isn't bound, and would last only while they can't move.", "HSE06": 7.8, "DD-r²SCAN": 7.8, "r²SCAN": 7.6}, {"member": "B on a site of Si", "note": "In the search this pair lay above its separated parts at every Fermi level, so it isn't bound, and would last only while they can't move.", "HSE06": -2.2, "DD-r²SCAN": -2.0, "r²SCAN": -2.3}, {"member": "Be on a site of Si", "note": "In the search this pair lay above its separated parts at every Fermi level, so it isn't bound, and would last only while they can't move.", "HSE06": 3.7, "DD-r²SCAN": 3.9, "r²SCAN": 3.5}, {"member": "Mg on a site of Si", "note": "In the search this pair lay above its separated parts at every Fermi level, so it isn't bound, and would last only while they can't move.", "HSE06": 11.6, "DD-r²SCAN": 11.6, "r²SCAN": 11.4}, {"member": "Sc on a site of Si", "note": "In the search this pair lay above its separated parts at every Fermi level, so it isn't bound, and would last only while they can't move.", "HSE06": 13.9, "DD-r²SCAN": 13.9, "r²SCAN": 13.7}, {"member": "vanadium on a site of Si", "note": "In the search this pair lay above its separated parts at every Fermi level, so it isn't bound, and would last only while they can't move.", "HSE06": 10.2, "DD-r²SCAN": 10.4, "r²SCAN": 9.9}], "agreement": {"margin": 0.7, "all methods": {"on_each_member's_sign": {"agree": 6, "disagree": 0}, "on_each_pair's_order": {"agree": 15, "disagree": 0}}, "DD-r²SCAN against HSE06": {"on_each_member's_sign": {"agree": 6, "disagree": 0}, "on_each_pair's_order": {"agree": 15, "disagree": 0}, "mean_difference": 0.1, "mean_absolute_difference_as_percent_of_the_mean_size": 1.2, "mean_absolute_difference_in_changes_between_members_as_percent_of_their_mean_size": 1.7}, "r²SCAN against HSE06": {"on_each_member's_sign": {"agree": 6, "disagree": 0}, "on_each_pair's_order": {"agree": 15, "disagree": 0}, "mean_difference": -0.2, "mean_absolute_difference_as_percent_of_the_mean_size": 2.4, "mean_absolute_difference_in_changes_between_members_as_percent_of_their_mean_size": 0.9}}}]}